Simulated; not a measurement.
{"material": "Pnnm PtO₂(010) on F-43m CdSe(110)", "family": "junctions of semiconductors and insulators", "design": {"substrate": "CdSe F-43m", "film": "PtO2", "fit": 1}, "method": "One abrupt interface between two stoichiometric slabs in vacuum, at 0 K, with the film strained to the substrate. Indices are on the axes of each space group's standard setting. Each crystal was relaxed beforehand in r²SCAN+rVV10 in VASP. The learned potential PET-MAD ranked its faces and endings, and with D3 chose the arrangement, and but for magnetic metals and some other magnets set the film's thinning and inner displacements and each slab's far face, which DFT holds as they are. r²SCAN+rVV10 in our DFT code (PAW, 480 eV, dipole correction) relaxed up to 6 Å on each side of the interface, and the same atoms of each slab alone, for up to three pairs of endings. The values are those of the pair with the highest work of separation less the cost of its two cuts, which is the potential's less what the bare slabs gain in DFT. Band edges are those of the unstrained bulk crystals in HSE06, plus any spin–orbit shift from r²SCAN in VASP, lined up by the atoms' potentials in each slab's middle, and followed to the interface along any field there.", "check_against_measurements": {"summary": "The valence offsets were compared with published measurements on 103 pairs, whatever face was measured, and the conduction offsets on 40, many of them derived from measured gaps. They were 0.91 and 0.93 eV off (root mean square). Half of the valence offsets were within 0.38 eV, but 19 missed by over 1 eV, and the worst by 3.9 eV. Sorted afterwards, those with a face that is said to be made neutral by a partly filled plane, or with a warning of a field, did no better than predicting no change, and those with a gap of over 6 eV were about 1.2 eV off. The work and the dipole are unchecked. About a fifth of the library was added after this comparison: most of its magnets, ordered alloys and semimetals, every crystal of over 24 atoms, and those with Pr, Nd or a noble gas.", "properties": {"valence offset": {"bar": "missed, with a mean error in a change of 0.92 eV, against a bar of 0.35 and 1.76 for predicting no change", "least_change_taken_as_resolved": "0.95 eV"}, "conduction offset": {"bar": "missed, with a mean error in a change of 0.70 eV, against a bar of 0.35 and 1.42 for predicting no change", "least_change_taken_as_resolved": "0.95 eV"}}}, "known_limit": "Our DFT code often warns that a k-mesh, which is shifted off Γ, lacks the crystal's symmetry. For 107 bulk crystals with that warning, the HSE06 gaps were within 0.1 eV of VASP's. Its effect on the slabs is untested.", "warnings": ["Nothing tests how far the two crystals would react in time, or whether this interface could be grown. Other faces, endings or oxygen contents can give very different values."], "caution": "Some of these results are doubtful; see the notes after them.", "substrate": {"formula": "CdSe", "space_group": "F-43m", "lattice_lengths_A": [6.111, 6.111, 6.111], "face": "(110)", "cells_in_the_ending": 1, "outer_planes_before_relaxing": "CdSe, CdSe at 2.2 Å", "on_the_relaxed_bare_face": "each element's outermost atom lies at a depth of 0.0 Å for Se and 0.7 Å for Cd", "hse06_gap_eV": 1.39, "r2scan_rvv10_gap_without_spin_orbit_coupling_eV": 1.01, "spin_orbit_coupling_included": true, "bare_ionisation_energy_eV": 6.18, "bare_electron_affinity_eV": 4.79}, "film": {"formula": "PtO2", "space_group": "Pnnm", "lattice_lengths_A": [4.501, 4.525, 3.154], "face": "(010)", "cells_in_the_ending": 1, "outer_planes_before_relaxing": "O, Pt at 1.1 Å, O₂ at 2.2 Å (the cut goes through a plane of O₂, and leaves it partly filled, with O)", "on_the_relaxed_bare_face": "each element's outermost atom lies at a depth of 0.0 Å for O and 1.2 Å for Pt", "note": "The lattice lengths are the unstrained crystal's, and the bare levels the strained film's.", "hse06_gap_eV": 2.11, "r2scan_rvv10_gap_without_spin_orbit_coupling_eV": 0.87, "spin_orbit_coupling_included": true, "bare_ionisation_energy_eV": 8.63, "bare_electron_affinity_eV": 6.52}, "fit": "2 cells of PtO₂(010) on 1 of CdSe(110), with [100] along [1-10], in 26.4 Å² and 82 atoms; the film is strained by −3.1% and −4.0% in the plane and +4.5% along its normal", "values": {"valence_offset_eV": 0.35, "conduction_offset_eV": 1.08, "work_of_separation_J_per_m2": 1.17, "shortest_distance_across_A": 1.9, "interface_dipole_eV": 2.8, "alignment": "staggered (type II), with the lower conduction edge in CdSe and the higher valence edge in PtO₂"}, "standard_errors": {"valence_offset_eV": 0.2, "conduction_offset_eV": 0.2, "interface_dipole_eV": 0.2}, "definitions": {"valence_offset_eV": "The film's valence edge less the substrate's.", "conduction_offset_eV": "The film's conduction edge less the substrate's.", "work_of_separation_J_per_m2": "The energy to part the interface into two relaxed slabs, with the film still strained.", "shortest_distance_across_A": "The shortest distance between an atom of the substrate and one of the film.", "interface_dipole_eV": "How far joining raises the film's levels against the substrate's, from where a common vacuum level puts them.", "standard_errors": "Rough allowances for tied endings, a field in a slab, charge in r²SCAN's bands or a semimetal's gap on the k-mesh. They aren't statistical, and leave out the method's own error."}, "search": ["the learned potential PET-MAD, with D3's dispersion, relaxed 32 placings, and has a work of separation of 1.07 J/m² for this one", "CdSe ends, before relaxing and in one cell of its face, in CdSe, CdSe at 2.2 Å", "PtO₂ ends, before relaxing and in one cell of its face, in O, Pt at 1.1 Å, O₂ at 2.2 Å (the cut goes through a plane of O₂, and leaves it partly filled, with O)"], "other_endings": [], "bonding": "shortest distance across 1.90 Å (O–Se, the film's atom first); contacts within 1.17 times their covalent radii and 0.7 Å of both atoms' shortest: O–Se 3.8 per nm² at 1.90 Å, O–Cd 3.8 per nm² at 2.15 Å, Pt–Se 3.8 per nm² at 2.48 Å, Pt–Cd 3.8 per nm² at 2.58 Å", "structure": {"cell_A": [[4.321, 0.0, 0.0], [0.0, 6.111, 0.0], [0.0, 0.0, 60.48]], "symbols": "Cd Se Cd Se Cd Se Cd Se Cd Se Cd Se Cd Se Cd Se Cd Se Cd Se Cd Se O Pt O O Pt O O Pt O O Pt O O Pt O O Pt O O Pt O O Pt O O Pt O O Pt O O Pt O O Pt O O Pt O O Pt O O Pt O O Pt O O Pt O O Pt O O Pt O O Pt O", "substrate_atoms": 22, "positions_from_the_learned_potential_A": [[0.0, 0.48, 7.88], [2.17, 1.69, 7.15], [2.17, 3.07, 9.37], [0.0, 4.6, 9.54], [0.01, 0.04, 11.7], [2.16, 1.57, 11.61], [2.16, 3.06, 13.8], [0.0, 4.58, 13.8], [0.0, 0.0, 15.96], [2.16, 1.53, 15.96], [2.16, 3.06, 18.13], [0.0, 4.58, 18.13], [0.0, 0.0, 20.29], [2.16, 1.53, 20.29], [2.16, 3.06, 22.45], [0.0, 4.58, 22.45], [0.02, 0.06, 24.54], [2.18, 1.55, 24.63], [2.18, 3.12, 26.75], [4.32, 4.62, 26.69], [0.38, 5.12, 29.23], [1.19, 1.78, 28.87], [0.55, 5.74, 53.33], [0.24, 1.16, 52.17], [4.09, 5.74, 50.98], [1.94, 1.15, 51.11], [2.47, 5.74, 49.86], [3.03, 1.15, 48.7], [0.88, 5.74, 48.66], [0.3, 1.15, 47.51], [4.04, 5.74, 46.36], [1.88, 1.16, 46.3], [2.46, 5.74, 45.15], [3.04, 1.15, 44.0], [0.88, 5.73, 43.93], [0.3, 1.15, 42.78], [4.04, 5.74, 41.63], [1.88, 1.16, 41.57], [2.46, 5.74, 40.42], [3.04, 1.15, 39.27], [0.88, 5.73, 39.21], [0.3, 1.15, 38.06], [4.04, 5.74, 36.91], [1.88, 1.16, 36.85], [2.46, 5.74, 35.7], [3.03, 1.16, 34.55], [0.87, 5.74, 34.52], [0.3, 1.15, 33.36], [4.06, 5.74, 32.24], [1.86, 1.13, 32.16], [2.25, 5.7, 30.93], [2.77, 1.14, 29.67], [0.55, 2.69, 53.33], [0.24, 4.22, 52.17], [4.09, 2.69, 50.98], [1.94, 4.21, 51.11], [2.47, 2.68, 49.86], [3.03, 4.21, 48.7], [0.88, 2.68, 48.66], [0.3, 4.21, 47.51], [4.04, 2.69, 46.36], [1.88, 4.21, 46.3], [2.46, 2.68, 45.15], [3.04, 4.2, 44.0], [0.88, 2.68, 43.93], [0.3, 4.21, 42.78], [4.04, 2.69, 41.63], [1.88, 4.21, 41.57], [2.46, 2.68, 40.42], [3.04, 4.2, 39.27], [0.88, 2.68, 39.21], [0.3, 4.21, 38.06], [4.04, 2.69, 36.91], [1.88, 4.21, 36.85], [2.46, 2.69, 35.7], [3.03, 4.22, 34.55], [0.87, 2.68, 34.52], [0.3, 4.21, 33.36], [4.05, 2.69, 32.17], [1.88, 4.19, 32.15], [2.34, 2.66, 30.97], [2.81, 4.17, 29.72]], "relaxed_positions_A": [[0.0, 0.48, 7.88], [2.17, 1.69, 7.15], [2.17, 3.07, 9.37], [0.0, 4.6, 9.54], [0.01, 0.04, 11.7], [2.16, 1.57, 11.61], [2.16, 3.06, 13.8], [0.0, 4.58, 13.8], [0.0, 0.0, 15.96], [2.16, 1.53, 15.96], [2.16, 3.06, 18.13], [0.0, 4.58, 18.13], [0.0, 0.0, 20.29], [2.16, 1.53, 20.29], [2.16, 3.06, 22.45], [0.0, 4.58, 22.45], [0.03, 0.11, 24.52], [2.19, 1.6, 24.65], [2.2, 3.16, 26.84], [4.33, 4.65, 26.65], [0.35, 5.19, 29.2], [1.15, 1.82, 28.95], [0.55, 5.71, 53.32], [0.23, 1.13, 52.15], [4.08, 5.71, 50.96], [1.94, 1.12, 51.09], [2.46, 5.71, 49.85], [3.02, 1.12, 48.68], [0.87, 5.71, 48.64], [0.29, 1.12, 47.49], [4.04, 5.71, 46.34], [1.88, 1.13, 46.28], [2.46, 5.7, 45.13], [3.04, 1.12, 43.98], [0.88, 5.7, 43.92], [0.29, 1.12, 42.77], [4.04, 5.71, 41.62], [1.88, 1.13, 41.56], [2.46, 5.7, 40.41], [3.04, 1.12, 39.26], [0.88, 5.7, 39.19], [0.29, 1.12, 38.04], [4.04, 5.71, 36.89], [1.88, 1.13, 36.83], [2.45, 5.71, 35.69], [3.01, 1.12, 34.54], [0.86, 5.7, 34.49], [0.29, 1.11, 33.34], [4.05, 5.7, 32.21], [1.85, 1.08, 32.12], [2.22, 5.64, 30.91], [2.75, 1.05, 29.63], [0.55, 2.65, 53.32], [0.23, 4.18, 52.15], [4.08, 2.65, 50.96], [1.94, 4.18, 51.09], [2.46, 2.65, 49.85], [3.02, 4.18, 48.68], [0.87, 2.65, 48.64], [0.29, 4.18, 47.49], [4.04, 2.66, 46.34], [1.88, 4.18, 46.28], [2.46, 2.65, 45.13], [3.04, 4.17, 43.98], [0.88, 2.64, 43.92], [0.29, 4.18, 42.77], [4.04, 2.66, 41.62], [1.88, 4.18, 41.56], [2.46, 2.65, 40.41], [3.04, 4.17, 39.26], [0.88, 2.64, 39.19], [0.29, 4.18, 38.04], [4.04, 2.66, 36.89], [1.88, 4.18, 36.83], [2.45, 2.65, 35.69], [3.02, 4.19, 34.54], [0.85, 2.65, 34.5], [0.29, 4.17, 33.34], [4.03, 2.65, 32.17], [1.88, 4.14, 32.13], [2.36, 2.61, 30.97], [2.88, 4.12, 29.72]], "largest_force_eV_per_A": 0.048}, "notes_on_the_results": {"warnings": ["Alone, the slab of PtO₂ has states deep in its gap, as a face that isn't fully reconstructed does. Its bare levels, the dipole and the work may therefore be far from a real surface's, and so may the line-up where the crystals hardly bond.", "In r²SCAN's narrower gaps the two crystals' bands overlap, so charge that passes between them may make the offsets too small."]}, "run_times": ["structure search with the learned potential PET-MAD and D3 (82 atoms): 292 s on 16 vCPUs (Intel Xeon).", "r²SCAN+rVV10 potentials and edges of a bulk crystal in our DFT code, 2 runs (2 to 6 atoms): 5 to 6 s each on 16 vCPUs (AMD EPYC, Intel Xeon).", "HSE06 band edges of a bulk crystal in our DFT code, 2 runs (2 to 6 atoms): 6 to 11 s each on 16 vCPUs (AMD EPYC, Intel Xeon).", "r²SCAN+rVV10 relaxation of a slab in our DFT code, 3 runs (22 to 82 atoms): 28 to 454 s each on 16 vCPUs (Intel Xeon).", "r²SCAN+rVV10 single point of a slab in our DFT code, 3 runs (22 to 82 atoms): 49 to 156 s each on 16 vCPUs (Intel Xeon)."]}